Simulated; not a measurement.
{"material": "P6₃mc GaN(10-10) on 4H SiC(10-10)", "family": "junctions of semiconductors and insulators", "design": {"substrate": "SiC 4H", "film": "GaN", "fit": 1}, "method": "One abrupt interface between two stoichiometric slabs in vacuum, at 0 K, with the film strained to the substrate. Indices are on the axes of each space group's standard setting. Each crystal was relaxed beforehand in r²SCAN+rVV10 in VASP. The learned potential PET-MAD ranked its faces and endings, and with D3 chose the arrangement, and but for magnetic metals and some other magnets set the film's thinning and inner displacements and each slab's far face, which DFT holds as they are. r²SCAN+rVV10 in our DFT code (PAW, 480 eV, dipole correction) relaxed up to 6 Å on each side of the interface, and the same atoms of each slab alone, for up to three pairs of endings. The values are those of the pair with the highest work of separation less the cost of its two cuts, which is the potential's less what the bare slabs gain in DFT. Band edges are those of the unstrained bulk crystals in HSE06, plus any spin–orbit shift from r²SCAN in VASP, lined up by the atoms' potentials in each slab's middle, and followed to the interface along any field there.", "check_against_measurements": {"summary": "The valence offsets were compared with published measurements on 103 pairs, whatever face was measured, and the conduction offsets on 40, many of them derived from measured gaps. They were 0.91 and 0.93 eV off (root mean square). Half of the valence offsets were within 0.38 eV, but 19 missed by over 1 eV, and the worst by 3.9 eV. Sorted afterwards, those with a face that is said to be made neutral by a partly filled plane, or with a warning of a field, did no better than predicting no change, and those with a gap of over 6 eV were about 1.2 eV off. The work and the dipole are unchecked. About a fifth of the library was added after this comparison: most of its magnets, ordered alloys and semimetals, every crystal of over 24 atoms, and those with Pr, Nd or a noble gas.", "properties": {"valence offset": {"bar": "missed, with a mean error in a change of 0.92 eV, against a bar of 0.35 and 1.76 for predicting no change", "least_change_taken_as_resolved": "0.95 eV"}, "conduction offset": {"bar": "missed, with a mean error in a change of 0.70 eV, against a bar of 0.35 and 1.42 for predicting no change", "least_change_taken_as_resolved": "0.95 eV"}}}, "warnings": ["Nothing tests how far the two crystals would react in time, or whether this interface could be grown. Other faces, endings or oxygen contents can give very different values."], "caution": "Some of these results are doubtful; see the notes after them.", "substrate": {"formula": "SiC", "space_group": "P6_3mc (4H)", "lattice_lengths_A": [3.074, 3.074, 10.063], "face": "(10-10)", "cells_in_the_ending": 1, "outer_planes_before_relaxing": "SiC, Si₂C₂ at 0.9 Å, SiC at 1.8 Å, SiC at 2.7 Å", "on_the_relaxed_bare_face": "each element's outermost atom lies at a depth of 0.0 Å for C and 0.1 Å for Si", "hse06_gap_eV": 3.14, "r2scan_rvv10_gap_without_spin_orbit_coupling_eV": 2.57, "spin_orbit_coupling_included": false, "bare_ionisation_energy_eV": 6.4, "bare_electron_affinity_eV": 3.25}, "film": {"formula": "GaN", "space_group": "P6_3mc", "lattice_lengths_A": [3.182, 3.182, 5.183], "face": "(10-10)", "cells_in_the_ending": 1, "outer_planes_before_relaxing": "GaN, GaN at 0.9 Å, GaN at 2.8 Å", "on_the_relaxed_bare_face": "each element's outermost atom lies at a depth of 0.0 Å for N and 0.3 Å for Ga", "note": "The lattice lengths are the unstrained crystal's, and the bare levels the strained film's.", "hse06_gap_eV": 3.2, "r2scan_rvv10_gap_without_spin_orbit_coupling_eV": 2.32, "spin_orbit_coupling_included": true, "bare_ionisation_energy_eV": 6.57, "bare_electron_affinity_eV": 3.37}, "fit": "2 cells of GaN(10-10) on 1 of SiC(10-10), with [1-210] along [1-210], in 30.9 Å² and 112 atoms; the film is strained by −2.9% and −3.4% in the plane and +2.2% along its normal", "values": {"valence_offset_eV": -0.65, "conduction_offset_eV": -0.59, "work_of_separation_J_per_m2": 3.11, "shortest_distance_across_A": 1.66, "interface_dipole_eV": -0.47, "alignment": "staggered (type II), with the lower conduction edge in GaN and the higher valence edge in SiC"}, "standard_errors": {}, "definitions": {"valence_offset_eV": "The film's valence edge less the substrate's.", "conduction_offset_eV": "The film's conduction edge less the substrate's.", "work_of_separation_J_per_m2": "The energy to part the interface into two relaxed slabs, with the film still strained.", "shortest_distance_across_A": "The shortest distance between an atom of the substrate and one of the film.", "interface_dipole_eV": "How far joining raises the film's levels against the substrate's, from where a common vacuum level puts them."}, "search": ["the learned potential PET-MAD, with D3's dispersion, relaxed 32 placings, and has a work of separation of 3.07 J/m² for this one", "SiC ends, before relaxing and in one cell of its face, in SiC, Si₂C₂ at 0.9 Å, SiC at 1.8 Å, SiC at 2.7 Å", "GaN ends, before relaxing and in one cell of its face, in GaN, GaN at 0.9 Å, GaN at 2.8 Å"], "other_endings": [], "bonding": "shortest distance across 1.66 Å (N–C, the film's atom first); contacts within 1.17 times their covalent radii and 0.7 Å of both atoms' shortest: N–C 3.2 per nm² at 1.66 Å, N–Si 3.2 per nm² at 1.77 Å, Ga–C 3.2 per nm² at 1.94 Å, Ga–Si 3.2 per nm² at 2.39 Å", "structure": {"cell_A": [[3.074, 0.0, 0.0], [0.0, 10.063, 0.0], [0.0, 0.0, 50.4]], "symbols": "Si C Si Si C C Si C Si C Si Si C C Si C Si C Si Si C C Si C Si C Si Si C C Si C Si C Si Si C C Si C Si C Si Si C C Si C Si C Si Si C C Si C Ga N Ga N Ga N Ga N Ga N Ga N Ga N Ga N Ga N Ga N Ga N Ga N Ga N Ga N Ga N Ga N Ga N Ga N Ga N Ga N Ga N Ga N Ga N Ga N Ga N Ga N Ga N Ga N", "substrate_atoms": 56, "positions_from_the_learned_potential_A": [[1.54, 2.4, 6.68], [1.54, 0.69, 6.62], [3.07, 9.98, 7.23], [3.07, 5.07, 7.53], [3.07, 8.19, 7.46], [3.07, 3.26, 7.24], [1.54, 7.62, 8.2], [1.54, 5.69, 8.27], [0.0, 2.47, 9.18], [3.07, 0.63, 9.14], [1.54, 0.0, 10.02], [1.54, 5.05, 10.08], [1.54, 8.18, 10.05], [1.54, 3.17, 10.0], [3.07, 7.58, 10.91], [3.07, 5.66, 10.92], [1.54, 2.52, 11.81], [1.54, 0.62, 11.81], [3.07, 0.0, 12.7], [3.07, 5.03, 12.7], [3.07, 8.18, 12.7], [3.07, 3.15, 12.7], [1.54, 7.55, 13.58], [1.54, 5.66, 13.58], [0.0, 2.52, 14.47], [0.0, 0.62, 14.47], [1.54, 0.0, 15.36], [1.54, 5.03, 15.36], [1.54, 8.18, 15.36], [1.54, 3.15, 15.36], [3.07, 7.55, 16.25], [3.07, 5.66, 16.25], [1.54, 2.52, 17.13], [1.54, 0.62, 17.13], [3.07, 0.0, 18.02], [3.07, 5.03, 18.02], [3.07, 8.18, 18.02], [3.07, 3.15, 18.02], [1.54, 7.55, 18.91], [1.54, 5.66, 18.91], [0.01, 2.52, 19.81], [0.03, 0.62, 19.79], [1.57, 0.01, 20.69], [1.52, 5.03, 20.68], [1.52, 8.19, 20.67], [1.55, 3.14, 20.69], [3.04, 7.55, 21.56], [3.06, 5.67, 21.52], [1.59, 2.51, 22.54], [1.63, 0.63, 22.47], [0.11, 10.06, 23.38], [3.04, 5.05, 23.32], [3.0, 8.18, 23.33], [0.06, 3.22, 23.2], [1.44, 7.52, 24.2], [1.49, 5.69, 24.13], [2.64, 7.3, 43.47], [2.64, 5.53, 43.78], [1.1, 4.97, 42.86], [1.1, 3.06, 42.75], [1.1, 7.46, 40.88], [1.1, 5.55, 40.95], [2.64, 4.97, 39.97], [2.63, 3.05, 39.94], [2.63, 7.47, 38.11], [2.63, 5.56, 38.13], [1.1, 4.96, 37.15], [1.1, 3.04, 37.13], [1.1, 7.47, 35.3], [1.1, 5.56, 35.31], [2.63, 4.96, 34.33], [2.63, 3.04, 34.32], [2.63, 7.47, 32.48], [2.63, 5.56, 32.5], [1.1, 4.96, 31.51], [1.1, 3.04, 31.5], [1.13, 7.47, 29.67], [1.13, 5.56, 29.7], [2.67, 4.94, 28.72], [2.6, 3.03, 28.69], [2.76, 7.47, 26.88], [2.75, 5.57, 26.93], [1.22, 4.92, 25.95], [1.0, 3.05, 25.91], [2.64, 2.27, 43.47], [2.64, 0.5, 43.78], [1.1, 10.0, 42.86], [1.1, 8.09, 42.75], [1.1, 2.42, 40.88], [1.1, 0.52, 40.95], [2.64, 10.0, 39.97], [2.63, 8.08, 39.94], [2.63, 2.44, 38.11], [2.63, 0.52, 38.13], [1.1, 9.99, 37.15], [1.1, 8.07, 37.13], [1.1, 2.44, 35.3], [1.1, 0.52, 35.31], [2.63, 9.99, 34.33], [2.63, 8.07, 34.32], [2.63, 2.44, 32.48], [2.63, 0.52, 32.5], [1.1, 9.99, 31.51], [1.1, 8.07, 31.5], [1.07, 2.44, 29.66], [1.05, 0.52, 29.69], [2.58, 10.0, 28.69], [2.67, 8.09, 28.69], [2.54, 2.44, 26.8], [2.45, 0.51, 26.87], [0.91, 0.02, 25.79], [1.24, 8.09, 25.86]], "relaxed_positions_A": [[1.54, 2.4, 6.68], [1.54, 0.69, 6.62], [3.07, 9.98, 7.23], [3.07, 5.07, 7.53], [3.07, 8.19, 7.46], [3.07, 3.26, 7.24], [1.54, 7.62, 8.2], [1.54, 5.69, 8.27], [0.0, 2.47, 9.18], [3.07, 0.63, 9.14], [1.54, 0.0, 10.02], [1.54, 5.05, 10.08], [1.54, 8.18, 10.05], [1.54, 3.17, 10.0], [3.07, 7.58, 10.91], [3.07, 5.66, 10.92], [1.54, 2.52, 11.81], [1.54, 0.62, 11.81], [3.07, 0.0, 12.7], [3.07, 5.03, 12.7], [3.07, 8.18, 12.7], [3.07, 3.15, 12.7], [1.54, 7.55, 13.58], [1.54, 5.66, 13.58], [0.0, 2.52, 14.47], [0.0, 0.62, 14.47], [1.54, 0.0, 15.36], [1.54, 5.03, 15.36], [1.54, 8.18, 15.36], [1.54, 3.15, 15.36], [3.07, 7.55, 16.25], [3.07, 5.66, 16.25], [1.54, 2.52, 17.13], [1.54, 0.62, 17.13], [3.07, 0.0, 18.02], [3.07, 5.03, 18.02], [3.07, 8.18, 18.02], [3.07, 3.15, 18.02], [1.54, 7.55, 18.91], [1.54, 5.66, 18.91], [0.04, 2.52, 19.86], [0.04, 0.64, 19.8], [1.58, 0.02, 20.68], [1.54, 5.02, 20.66], [1.51, 8.2, 20.66], [1.59, 3.15, 20.8], [3.04, 7.55, 21.51], [3.07, 5.65, 21.49], [1.67, 2.52, 22.66], [1.64, 0.66, 22.46], [0.1, 10.06, 23.32], [3.06, 5.09, 23.26], [2.97, 8.19, 23.25], [0.2, 3.2, 23.62], [1.4, 7.56, 24.11], [1.51, 5.74, 24.04], [2.42, 7.34, 43.26], [2.43, 5.57, 43.57], [0.89, 5.01, 42.65], [0.89, 3.1, 42.54], [0.89, 7.49, 40.67], [0.89, 5.59, 40.74], [2.42, 5.01, 39.76], [2.42, 3.09, 39.73], [2.42, 7.51, 37.9], [2.42, 5.59, 37.92], [0.89, 5.0, 36.94], [0.88, 3.08, 36.92], [0.88, 7.51, 35.09], [0.89, 5.59, 35.1], [2.42, 5.0, 34.12], [2.42, 3.08, 34.11], [2.42, 7.51, 32.27], [2.42, 5.59, 32.29], [0.89, 5.0, 31.3], [0.88, 3.08, 31.29], [0.94, 7.51, 29.48], [0.94, 5.59, 29.5], [2.48, 4.96, 28.56], [2.35, 3.06, 28.33], [2.63, 7.49, 26.75], [2.6, 5.57, 26.79], [1.06, 5.01, 25.78], [0.53, 3.13, 25.25], [2.42, 2.31, 43.26], [2.43, 0.54, 43.57], [0.89, 10.04, 42.65], [0.89, 8.13, 42.54], [0.89, 2.46, 40.67], [0.89, 0.56, 40.74], [2.42, 10.04, 39.76], [2.42, 8.12, 39.73], [2.42, 2.48, 37.9], [2.42, 0.56, 37.92], [0.89, 10.03, 36.94], [0.88, 8.11, 36.92], [0.88, 2.48, 35.09], [0.89, 0.56, 35.1], [2.42, 10.03, 34.12], [2.42, 8.11, 34.11], [2.42, 2.48, 32.27], [2.42, 0.56, 32.29], [0.89, 10.03, 31.3], [0.88, 8.11, 31.29], [0.83, 2.48, 29.4], [0.82, 0.58, 29.48], [2.36, 10.07, 28.5], [2.49, 8.14, 28.53], [2.19, 2.48, 26.39], [2.21, 0.6, 26.67], [0.68, 0.0, 25.64], [1.11, 8.1, 25.77]], "largest_force_eV_per_A": 0.045}, "notes_on_the_results": {"warnings": ["Alone, the slab of SiC has states deep in its gap, as a face that isn't fully reconstructed does. Its bare levels, the dipole and the work may therefore be far from a real surface's, and so may the line-up where the crystals hardly bond."]}, "run_times": ["structure search with the learned potential PET-MAD and D3 (112 atoms): 230 s on 16 vCPUs (AMD EPYC).", "r²SCAN+rVV10 potentials and edges of a bulk crystal in our DFT code, 2 runs (4 to 8 atoms): 6 to 9 s each on 16 vCPUs (AMD EPYC, Intel Xeon).", "HSE06 band edges of a bulk crystal in our DFT code, 2 runs (4 to 8 atoms): 6 to 9 s each on 16 vCPUs (AMD EPYC, Intel Xeon).", "r²SCAN+rVV10 relaxation of a slab in our DFT code, 3 runs (56 to 112 atoms): 35 to 893 s each on 16 vCPUs (AMD EPYC, Intel Xeon).", "r²SCAN+rVV10 single point of a slab in our DFT code, 3 runs (56 to 112 atoms): 18 to 62 s each on 16 vCPUs (AMD EPYC, Intel Xeon)."]}